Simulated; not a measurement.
{"formula": "NiPdBi2", "space_group": "P-3m1", "property": "orbital make-up of the electronic states", "method": {"name": "r²SCAN, with Löwdin's projections of the states", "program": "our DFT code", "known_error": "In our tests on 61 crystals, our DFT code and VASP agreed within 0.05 eV on a centre and 1 point on a share nine times in ten, but another choice of orbitals often changes a share by 10 to 60% of itself, and typically moves a centre by 0.1 eV, or by 0.3 for an early metal's d and 0.7 for a metal's p."}, "notes": ["Our DFT code projects the states on free atoms' orbitals, made orthogonal by Löwdin's method, and our own script averages over energy, so counts and shares are approximate.", "A shell's centre is the mean energy of the middle 80% of its filled states, over all its element's atoms, and its marks are the means around their 10% and 90% points. Its count includes its share of the bonds, so a formally empty shell has one too.", "Energies are from the Fermi level, and states are counted down to −12 eV, or −17 for Bi 6s and Bi 6p. A shell may have gaps between its marks, so its centre is a mean and needn't be a level. Weight in a distant band can pull a mark far out, and the centre too.", "Densities of states are of both spins, and are converged to about 5%, except beside narrow peaks and in dips. Those at the Fermi level are averaged over about 0.1 eV, so beside a steep edge they take in its tail.", "The rest of the states lies in shells that aren't named, such as most elements' outer s, or in no orbital, as between the atoms. Most metals' empty p shells aren't projected on, so their neighbours' counts and shares take in part of that weight.", "These states are calculated without spin–orbit coupling, which would split Bi 6p."], "structure": {"cell": {"a": 4.187, "c": 5.517}, "sites": [["Ni", "1a", 0, 0, 0], ["Pd", "1b", 0, 0, 0.5], ["Bi", "2d", "1/3", "2/3", 0.2295]], "relaxed_in": "r²SCAN", "starting_structure": "a guess, made by putting other elements into another crystal's structure, and relaxing or resizing it with learned potentials"}, "values": {"filled_shells": {"Ni 3d": {"electrons_per_atom": 8.9, "centre_eV": -1.69, "lower_mark_eV": -3.1, "upper_mark_eV": -0.8}, "Pd 4d": {"electrons_per_atom": 9.3, "centre_eV": -3.19, "lower_mark_eV": -4.6, "upper_mark_eV": -1.6}, "Bi 6s": {"electrons_per_atom": 1.8, "centre_eV": -11.16, "lower_mark_eV": -12.5, "upper_mark_eV": -5.6}, "Bi 6p": {"electrons_per_atom": 3.2, "centre_eV": -3.4, "lower_mark_eV": -5.8, "upper_mark_eV": -0.7}}, "states_at_the_fermi_level_per_eV_per_atom": 0.57, "mean_states_per_eV_per_atom_in_ranges_from_the_fermi_level": {"−1.5 to 0 eV": 1.03, "−0.3 to 0 eV": 0.63, "0 to 0.3 eV": 0.5, "0 to 1.5 eV": 0.41}, "shares_at_the_fermi_level_percent": {"Bi 6p": 41, "Ni 3d": 32, "Pd 4d": 16, "Bi 6s": 6, "the rest": 6}, "states_at_the_fermi_level_per_eV_per_atom_of_its_element": {"Ni 3d": 0.71, "Pd 4d": 0.35, "Bi 6s": 0.066, "Bi 6p": 0.47}}, "ground_state": {"method": "r²SCAN", "program": "our DFT code", "energy_above_hull_meV_per_atom": 30, "magnetic_order": "none"}, "notes_on_the_results": {"notes": ["Within 1.5 eV of the Fermi level the density of states, per eV and atom and averaged over about 0.1 eV, is highest (2.76) at the lower end of that range. Within 1.5 eV of the Fermi level it is lowest (0.33) at +1.05 eV."]}, "run_times": {"this_property": ["Our DFT code, r²SCAN single point with density of states (4 atoms, 700 k-points, 3,888-point k-mesh for the density of states): 29 s on 4 vCPUs (AMD EPYC)."]}}